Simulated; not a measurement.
{"property": "the segregation of a surface solute to a step, and its effect on the step's energy", "crystal": "fcc Pt", "terrace": "(111)", "step": "the B step (close-packed, with a triangular microfacet)", "guest": "Cu", "series": ["Solutes at the B step (close-packed, with a triangular microfacet) on Pt(111), by the guest", "Cu as a solute at steps, by the surface and its step"], "method": "Plane-wave PAW DFT in VASP 6.6.1, in r²SCAN+rVV10, PBEsol and RPBE, with the datasets Cu and Pt (made for PBE), a cutoff of 400 eV and 0.3 eV of first-order Methfessel–Paxton smearing, from which the energies are extrapolated to none. In rVV10, b is 11.95. PBEsol relaxed the atoms, keeping their symmetry, until no force passed 0.020 eV/Å, with rough real-space projectors and 8 k-points in the whole zone. Each method's energy is a single point on that structure, stretched to the method's own bulk lattice, on 16 k-points in PBEsol and as dense a mesh in the others. The runs have no spin. There is no spin–orbit, zero-point or thermal term. No reconstruction was tried, though some real faces and edges have one. The slab is a (332) vicinal face of 81 atoms, about 5 layers thick with its lowest 39 atoms held, whose terraces are 12.8 Å wide. It has one guest in each 8.3 Å along the steps. All sites share that cell and k-mesh, and the single points have a dipole correction.", "definitions": "The guest took the place of one Pt atom in the top layer: in the terrace's middle, in the step's edge, or in its foot, which is the lower terrace's first bare row. It was also added against the step, where the next row would begin, and in each sort of hollow in the terrace's middle. Those slabs have one more Pt atom, which is counted at the bulk metal's energy, as if it came from a kink. Deeper sites, kinks and pairs of guests weren't tried, and any of them may lie lower. The binding is the lowest energy in the terrace's middle less the lowest at the step, so a positive one means that the guest gathers at steps. The ratio of occupancies is the Boltzmann factor of that alone, for dilute guests in equilibrium. The change in the step's energy is for moving one guest from the terraces to each 8.3 Å of step. Distances are PBEsol's, with the edge and the terrace's plane taken at the unrelaxed sites, and neighbours' coordinates are along the step, across it towards the lower terrace, and up from the terrace. A change in the work function is from the clean slab's, is converged only to about 0.04 eV, and is left out where a run's density hadn't settled enough for that.", "known_errors": "This method missed our check against 30 observations of whether a guest gathers at steps, which asked it to beat always guessing steps. The sign of r²SCAN+rVV10's binding was right in 27 of the 29 that it was run on, and PBEsol's and RPBE's in 28 of 30, exactly as many as by that guess. Every wrong sign was that of a binding within about 0.06 eV of zero, and r²SCAN+rVV10's for Fe in Pt compared unlike magnetic states. The test is weak: only two of the observed guests stay on terraces, several were seen as rows and not as single atoms, and it doesn't test the binding's size. Those counts are for our usual k-mesh. On a denser one, r²SCAN+rVV10's binding of S on Cu(100) goes from just under zero to 0.02 eV, which makes that sign wrong too. The cell's size is the largest numerical error that we found. In PBEsol tests of guests on Cu, Mo and Ru, terraces about 1.5 times as wide moved the binding by 0.01 to 0.12 eV, which is 5 to 40% of those over 0.1 eV. From five to seven layers, that of Cu in Mo ranged from 0.30 to 0.35 eV. From five to eight, that of In in Cu fell from 0.13 to 0.09 eV, though on a denser k-mesh only from 0.11 to 0.10. Denser meshes moved four guests' bindings by at most 0.02 eV (17%), but that of S on a thinner slab of Cu(100) from 0.03 to 0.06 eV. For 40 guests on Cu and Ag that we chose for their sensitivity to the mesh, one 1.4 times as dense each way as our usual one moved the bindings by a median of 0.03 eV and by at most 0.05 eV, and those over 0.1 eV by 4 to 30%. On Al, a mesh 1.7 times as dense each way as our usual one moved them by up to 0.05 eV, which took that of Ag from 0.25 to 0.20 eV (20%). Relaxing in each method moved those of In and O on Cu, which have no spin, by under 0.01 eV (5%). In r²SCAN+rVV10 it lowered that of Mo in Cu, whose moment differs between methods, by 0.03 eV (19%). Randomly moved starts found no lower site in four cases.", "binding_to_the_step_eV": {"r²SCAN+rVV10": 0.17, "PBEsol": 0.22, "RPBE": 0.15}, "agreement": "The methods agree on its sign, and their range is 38% of their mean.", "energies_relative_to_that_in_the_terrace_eV": {"in the edge": {"r²SCAN+rVV10": -0.17, "PBEsol": -0.22, "RPBE": -0.15}, "in the foot": {"r²SCAN+rVV10": 0.0, "PBEsol": 0.04, "RPBE": -0.01}, "added against the step": {"r²SCAN+rVV10": 0.01, "PBEsol": -0.04, "RPBE": 0.01}, "added on the terrace": {"r²SCAN+rVV10": 0.61, "PBEsol": 0.58, "RPBE": 0.44}}, "lowest_at_the_step": {"r²SCAN+rVV10": "in the edge", "PBEsol": "in the edge", "RPBE": "in the edge"}, "check_of_the_k_mesh": "On the relaxations' mesh, which is about 1.5 times as coarse each way, PBEsol's binding changes by +0 meV (0%), and its energies relative to the terrace by up to 12 meV. The values' own mesh usually errs by much less.", "log10_of_the_ratio_of_the_best_step_site's_occupancy_to_the_best_terrace_site's": {"25 °C": {"r²SCAN+rVV10": 2.9, "PBEsol": 3.7, "RPBE": 2.6}, "200 °C": {"r²SCAN+rVV10": 1.8, "PBEsol": 2.4, "RPBE": 1.6}, "400 °C": {"r²SCAN+rVV10": 1.3, "PBEsol": 1.7, "RPBE": 1.1}}, "change_in_the_step's_energy_at_this_coverage_meV_per_ang": {"r²SCAN+rVV10": -21, "PBEsol": -27, "RPBE": -18}, "clean_step_energy_from_thicker_slabs_meV_per_ang": {"r²SCAN+rVV10": 89, "PBEsol": 101, "RPBE": 55}, "sites": [{"site": 1, "place": "in the terrace", "nearest_atoms": "6 Pt of the terrace at 2.68 to 2.76 Å and 3 Pt beneath the surface at 2.74 to 2.75 Å", "above_the_terrace's_plane_ang": -0.02, "energy_relative_to_that_in_the_terrace_eV": {"r²SCAN+rVV10": 0.0, "PBEsol": 0.0, "RPBE": 0.0}, "neighbours_from_the_guest_ang": ["Pt 1.38 -2.29 0.04", "Pt -1.38 -2.29 0.04", "Pt 1.38 2.31 -0.03", "Pt -1.38 2.31 -0.03", "Pt 0.00 -1.60 -2.23", "Pt 1.37 0.75 -2.27", "Pt -1.37 0.75 -2.27", "Pt 2.76 0.00 -0.01", "Pt -2.76 0.00 -0.01"]}, {"site": 2, "place": "in the edge", "nearest_atoms": "1 Pt beneath the surface at 2.53 Å, 2 Pt of the terrace at 2.64 Å, 2 Pt of the foot at 2.65 Å and 2 Pt of the edge at 2.78 Å", "beyond_the_edge_ang": -0.24, "above_the_edge_ang": -0.16, "energy_relative_to_that_in_the_terrace_eV": {"r²SCAN+rVV10": -0.17, "PBEsol": -0.22, "RPBE": -0.15}, "neighbours_from_the_guest_ang": ["Pt 0.00 -1.29 -2.18", "Pt -1.38 -2.26 0.07", "Pt 1.38 -2.26 0.07", "Pt -1.37 1.20 -1.93", "Pt 1.37 1.20 -1.93", "Pt 2.78 0.01 0.01", "Pt -2.78 0.01 0.01"]}, {"site": 3, "place": "in the foot", "nearest_atoms": "2 Pt of the edge at 2.68 Å, 2 Pt of the terrace at 2.70 Å, 2 Pt of the foot at 2.73 Å and 5 Pt beneath the surface at 2.76 to 2.91 Å", "beyond_the_edge_ang": 0.98, "above_the_edge_ang": -2.14, "energy_relative_to_that_in_the_terrace_eV": {"r²SCAN+rVV10": 0.0, "PBEsol": 0.04, "RPBE": -0.01}, "neighbours_from_the_guest_ang": ["Pt 1.35 -1.20 1.98", "Pt -1.35 -1.20 1.98", "Pt 1.37 2.32 -0.10", "Pt -1.37 2.32 -0.10", "Pt 2.73 0.00 0.02", "Pt -2.73 0.00 0.02", "Pt 1.37 0.65 -2.31", "Pt -1.37 0.65 -2.31", "Pt 1.38 -2.54 -0.24", "Pt -1.38 -2.54 -0.24", "Pt 0.00 -1.68 -2.38"]}, {"site": 4, "place": "added against the step", "nearest_atoms": "1 Pt of the foot at 2.44 Å, 2 Pt of the terrace at 2.63 Å and 2 Pt of the edge at 2.64 Å", "beyond_the_edge_ang": 2.1, "above_the_edge_ang": -0.24, "energy_relative_to_that_in_the_terrace_eV": {"r²SCAN+rVV10": 0.01, "PBEsol": -0.04, "RPBE": 0.01}, "change_in_the_work_function_eV": {"PBEsol": -0.13}, "neighbours_from_the_guest_ang": ["Pt 0.00 -1.24 -2.09", "Pt -1.38 1.22 -1.88", "Pt 1.38 1.22 -1.88", "Pt -1.37 -2.26 0.12", "Pt 1.37 -2.26 0.12"]}, {"site": 5, "place": "added on the terrace, in an fcc hollow", "nearest_atoms": "3 Pt of the terrace at 2.47 Å", "above_the_terrace's_plane_ang": 1.86, "energy_relative_to_that_in_the_terrace_eV": {"r²SCAN+rVV10": 0.61, "PBEsol": 0.58, "RPBE": 0.44}, "neighbours_from_the_guest_ang": ["Pt 0.00 -1.63 -1.85", "Pt 1.43 0.76 -1.87", "Pt -1.43 0.76 -1.87"]}, {"site": 6, "place": "added on the terrace, in an hcp hollow", "nearest_atoms": "3 Pt of the terrace at 2.47 to 2.49 Å", "above_the_terrace's_plane_ang": 1.88, "energy_above_this_place's_lowest_in_the_relaxations_eV": {"PBEsol": 0.04}}], "clean_slab_in_PBEsol": {"work_function_eV": 5.62, "atom_of_the_terrace": {"neighbours_within_3.3_ang": 9, "filled_d_states'_centre_relative_to_the_Fermi_level_eV": -2.84}, "atom_of_the_foot": {"neighbours_within_3.3_ang": 11, "filled_d_states'_centre_relative_to_the_Fermi_level_eV": -3.02}, "atom_of_the_edge": {"neighbours_within_3.3_ang": 7, "filled_d_states'_centre_relative_to_the_Fermi_level_eV": -2.65}}, "bulk_lattices_ang": {"r²SCAN+rVV10": {"a": 3.935}, "PBEsol": {"a": 3.917}, "RPBE": {"a": 3.991}}, "doubts": ["This metal is nearly magnetic, and spin wasn't tried, so r²SCAN+rVV10's values may not be of its lowest state."], "run_times": ["r²SCAN+rVV10 fit of a bulk lattice, in VASP (1 atoms): 153 s on 16 vCPUs (AMD EPYC).", "PBEsol fit of a bulk lattice, in VASP (1 atoms): 38 s on 16 vCPUs (AMD EPYC).", "RPBE fit of a bulk lattice, in VASP (1 atoms): 43 s on 16 vCPUs (AMD EPYC).", "PBEsol relaxation of a slab, in VASP (27 atoms): 990 s on 16 vCPUs (AMD EPYC).", "PBEsol relaxation of a slab, in VASP, 6 runs (81 to 82 atoms): 751 to 1,973 s each on 32 vCPUs (AMD EPYC, Intel Xeon).", "PBEsol single point of a slab, in VASP, 6 runs (81 to 82 atoms): 758 to 1,566 s each on 32 vCPUs (AMD EPYC, Intel Xeon).", "r²SCAN+rVV10 single point of a slab, in VASP, 5 runs (81 to 82 atoms): 2,047 to 3,420 s each on 32 vCPUs (AMD EPYC, Intel Xeon).", "RPBE single point of a slab, in VASP, 5 runs (81 to 82 atoms): 1,334 to 1,905 s each on 32 vCPUs (AMD EPYC, Intel Xeon)."]}